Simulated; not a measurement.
{"formula": "AuNb2Te4", "space_group": "P3m1", "property": "orbital make-up of the electronic states", "method": {"name": "r²SCAN+rVV10, with Löwdin's projections of the states", "program": "our DFT code", "known_error": "In our tests on 61 crystals, our DFT code and VASP agreed within 0.05 eV on a centre and 1 point on a share nine times in ten, but another choice of orbitals often changes a share by 10 to 60% of itself, and typically moves a centre by 0.1 eV, or by 0.3 for an early metal's d and 0.7 for a metal's p."}, "notes": ["Our DFT code projects the states on free atoms' orbitals, made orthogonal by Löwdin's method, and our own script averages over energy, so counts and shares are approximate.", "A shell's centre is the mean energy of the middle 80% of its filled states, over all its element's atoms, and its marks are the means around their 10% and 90% points. Its count includes its share of the bonds, so a formally empty shell has one too.", "Energies are from the Fermi level, and states are counted down to −12 eV, or −17 for Nb 4d, Te 5s and Te 5p. A shell may have gaps between its marks, so its centre is a mean and needn't be a level. Weight in a distant band can pull a mark far out, and the centre too.", "Densities of states are of both spins, and are converged to about 5%, except beside narrow peaks and in dips. Those at the Fermi level are averaged over about 0.1 eV, so beside a steep edge they take in its tail.", "The rest of the states lies in shells that aren't named, such as most elements' outer s, or in no orbital, as between the atoms. Most metals' empty p shells aren't projected on, so their neighbours' counts and shares take in part of that weight.", "These states are calculated without spin–orbit coupling, which would split Au 5d and Te 5p."], "caution": "The crystal's structure or ground state is in some doubt; see the notes after the results.", "values": {"filled_shells": {"Au 5d": {"electrons_per_atom": 9.7, "centre_eV": -4.24, "lower_mark_eV": -5.7, "upper_mark_eV": -2.4}, "Nb 4d": {"electrons_per_atom": 4.4, "centre_eV": -2.17, "lower_mark_eV": -6.7, "upper_mark_eV": -0.2}, "Te 5s": {"electrons_per_atom": 1.7, "centre_eV": -11.51, "lower_mark_eV": -12.7, "upper_mark_eV": -7.7}, "Te 5p": {"electrons_per_atom": 4.2, "centre_eV": -3.15, "lower_mark_eV": -5.8, "upper_mark_eV": -1.1}}, "states_at_the_fermi_level_per_eV_per_atom": 0.51, "mean_states_per_eV_per_atom_in_ranges_from_the_fermi_level": {"−1.5 to 0 eV": 0.69, "−0.3 to 0 eV": 0.85, "0 to 0.3 eV": 0.34, "0 to 1.5 eV": 0.27}, "shares_at_the_fermi_level_percent": {"Nb 4d": 72, "Te 5p": 20, "Au 5d": 2, "Te 5s": 1, "the rest": 4}, "states_at_the_fermi_level_per_eV_per_atom_of_its_element": {"Au 5d": 0.084, "Nb 4d": 1.29, "Te 5s": 0.011, "Te 5p": 0.18}}, "structure": {"cell": {"a": 3.766, "c": 14.771}, "sites": [["Au", "1a", 0, 0, 0], ["Nb", "1a", 0, 0, 0.24], ["Nb", "1b", "1/3", "2/3", 0.7072], ["Te", "1a", 0, 0, 0.5868], ["Te", "1a", 0, 0, 0.8248], ["Te", "1b", "1/3", "2/3", 0.1214], ["Te", "1b", "1/3", "2/3", 0.3608]], "relaxed_in": "r²SCAN+rVV10", "starting_structure": "a guess, made by putting other elements into a structure that a learned potential had relaxed, and scaling its cell"}, "ground_state": {"method": "r²SCAN+rVV10", "program": "our DFT code", "energy_above_hull_meV_per_atom": 105, "magnetic_order": "none", "kind_of_order_is_decided_in_this_method": false}, "notes_on_the_results": {"notes": ["Within 1.5 eV of the Fermi level the density of states, per eV and atom and averaged over about 0.1 eV, is highest (1.22) at −1.40 eV. Within 1.5 eV of the Fermi level it is lowest (0.025) at +0.85 eV.", "The remaining notes are on the crystal's structure and ground state.", "The magnetic order is undecided, since the lowest states are too close to rank with confidence."]}, "run_times": {"this_property": ["Our DFT code, r²SCAN+rVV10 single point with density of states (7 atoms, 363 k-points, 2,000-point k-mesh for the density of states): 29 s on 16 vCPUs (AMD EPYC)."]}}